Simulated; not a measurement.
{"series": "Adsorption of water and the alcohols, ROH, on hydroxylated monoclinic ZrO₂(-111), with 4.5 bridging OH per nm²", "what_changes": "the group R", "about": "These values are gathered from the members' own records, and the series may have further members that aren't given here. A pair of members is compared in the methods that have both. The methods disagree on it if two put it in opposite orders, each by more than any stated margin, and it's otherwise too close to tell if one is within that margin. Signs are counted likewise. A percentage is null where the mean size is within the margin. Agreement between methods doesn't show that they're right.", "quantities": [{"quantity": "adsorption energy, in eV", "methods_and_checks": ["Plane-wave PAW DFT, with one adsorbate in a periodic slab's cell. A learned potential proposed the poses, r²SCAN+rVV10 relaxed the best, and the other functionals took its lowest structure, which they relaxed again on metals and left as it was elsewhere, so another form may be lower in them. Each value is for the lowest structure found in which the adsorbate stays whole, counted from the clean slab and the free adsorbate, and is negative for binding. A member that reacted in every start, or in effect in its lowest structure, is missing. Reactions weren't searched for and no barrier was calculated, so a member with no remark on a lower product may be only metastable too. Members can also differ in their cell, as each one's coverage shows, and unlike surfaces in their slab's thickness and in how fully they're ended."], "members": [{"member": "H2O", "note": "0.8 per nm²; O bonded to the surface's Zr at 2.26 Å, hydrogen-bonded, with 1 Zr–O bond of the slab opened; its class is unchecked against measurements", "r²SCAN+rVV10": -1.23, "rev-vdW-DF2": -1.09, "RPBE-D3": -1.0, "HSE06-D3": -1.21, "ωB97M-V": -1.15}, {"member": "MeOH", "note": "0.8 per nm²; O bonded to the surface's Zr at 2.23 Å, hydrogen-bonded, with 1 Zr–O bond of the slab opened; its class is unchecked against measurements", "r²SCAN+rVV10": -1.35, "rev-vdW-DF2": -1.22, "RPBE-D3": -1.11, "HSE06-D3": -1.39, "ωB97M-V": -1.31}, {"member": "EtOH", "note": "0.8 per nm²; O bonded to the surface's Zr at 2.23 Å, hydrogen-bonded, with 1 Zr–O bond of the slab opened; its class is unchecked against measurements", "r²SCAN+rVV10": -1.38, "rev-vdW-DF2": -1.24, "RPBE-D3": -1.15, "HSE06-D3": -1.44, "ωB97M-V": -1.35}, {"member": "iPrOH", "note": "0.8 per nm²; O bonded to the surface's Zr at 2.24 Å, hydrogen-bonded, with 1 Zr–O bond of the slab opened; its class is unchecked against measurements", "r²SCAN+rVV10": -1.4, "rev-vdW-DF2": -1.23, "RPBE-D3": -1.16, "HSE06-D3": -1.46, "ωB97M-V": -1.37}, {"member": "BuOH", "note": "0.8 per nm²; O bonded to the surface's Zr at 2.23 Å, hydrogen-bonded, with 1 Zr–O bond of the slab opened; its class is unchecked against measurements", "r²SCAN+rVV10": -1.53, "rev-vdW-DF2": -1.34, "RPBE-D3": -1.28, "HSE06-D3": -1.61, "ωB97M-V": -1.5}, {"member": "tBuOH", "note": "0.8 per nm²; O bonded to the surface's Zr at 2.29 Å, hydrogen-bonded, with 1 Zr–O bond of the slab opened; its class is unchecked against measurements", "r²SCAN+rVV10": -1.36, "rev-vdW-DF2": -1.21, "RPBE-D3": -1.18, "HSE06-D3": -1.46, "ωB97M-V": -1.36}, {"member": "phenol", "note": "0.8 per nm²; O bonded to the surface's Zr at 2.42 Å, hydrogen-bonded, with 1 Zr–O bond of the slab opened; the search also met a lower product of a reaction, at -1.87 eV in r²SCAN+rVV10; its class is unchecked against measurements", "r²SCAN+rVV10": -1.58, "rev-vdW-DF2": -1.43, "RPBE-D3": -1.44, "HSE06-D3": -1.72, "ωB97M-V": -1.6}], "agreement": {"margin": 0.05, "all methods": {"on_each_member's_sign": {"agree": 7, "disagree": 0}, "on_each_pair's_order": {"agree": 14, "disagree": 0, "too_close_to_tell": 7}}, "rev-vdW-DF2 against r²SCAN+rVV10": {"on_each_member's_sign": {"agree": 7, "disagree": 0}, "on_each_pair's_order": {"agree": 14, "disagree": 0, "too_close_to_tell": 7}, "mean_difference": 0.153, "mean_absolute_difference_as_percent_of_the_mean_size": 10.9, "mean_absolute_difference_in_changes_between_members_as_percent_of_their_mean_size": 17.2}, "RPBE-D3 against r²SCAN+rVV10": {"on_each_member's_sign": {"agree": 7, "disagree": 0}, "on_each_pair's_order": {"agree": 14, "disagree": 0, "too_close_to_tell": 7}, "mean_difference": 0.216, "mean_absolute_difference_as_percent_of_the_mean_size": 15.4, "mean_absolute_difference_in_changes_between_members_as_percent_of_their_mean_size": 31.7}, "HSE06-D3 against r²SCAN+rVV10": {"on_each_member's_sign": {"agree": 7, "disagree": 0}, "on_each_pair's_order": {"agree": 14, "disagree": 0, "too_close_to_tell": 7}, "mean_difference": -0.0657, "mean_absolute_difference_as_percent_of_the_mean_size": 5.1, "mean_absolute_difference_in_changes_between_members_as_percent_of_their_mean_size": 42.8}, "ωB97M-V against r²SCAN+rVV10": {"on_each_member's_sign": {"agree": 7, "disagree": 0}, "on_each_pair's_order": {"agree": 14, "disagree": 0, "too_close_to_tell": 7}, "mean_difference": 0.0271, "mean_absolute_difference_as_percent_of_the_mean_size": 2.3, "mean_absolute_difference_in_changes_between_members_as_percent_of_their_mean_size": 26.2}}}]}